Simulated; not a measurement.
{"series": "Pairs of Si on a site of Zr with a defect on a site of Zr in monoclinic ZrO2, at the charge -2", "what_changes": "the partner", "about": "These values are gathered from the members' own records, and the series may have further members that aren't given here. A pair of members is compared in the methods that have both. The methods disagree on it if two put it in opposite orders, each by more than any stated margin, and it's otherwise too close to tell if one is within that margin. Signs are counted likewise. A percentage is null where the mean size is within the margin. Agreement between methods doesn't show that they're right.", "quantities": [{"quantity": "the relaxation volume with the Fermi level tied to the valence band's edge, in Å³", "methods_and_checks": ["Plane-wave PAW DFT, from supercells' stresses, with each method on its own lattice. Against measurements, and as a share of their mean size, HSE06 missed the volumes of 12 dopants in Si, Ge, GaAs and diamond by 20% on average, the pressure shifts of 16 levels in Si, Ge, GaAs and InP by 19%, and the traceless dipoles of 6 defects in Si and diamond by 26%, with every clear sign right. Most of those levels' shifts are largely the band's own. No other host was checked, and so no oxide or nitride."], "members": [{"member": "Ca on a site of Zr", "HSE06": 7.6, "DD-r²SCAN": 11.4, "r²SCAN": 11.2}, {"member": "Ge on a site of Zr", "HSE06": 13.0, "DD-r²SCAN": 18.7, "r²SCAN": 18.1}, {"member": "Mg on a site of Zr", "HSE06": 1.0, "DD-r²SCAN": 4.0, "r²SCAN": 3.8}, {"member": "Sr on a site of Zr", "HSE06": 18.1, "DD-r²SCAN": 23.2, "r²SCAN": 23.0}], "agreement": {"margin": 0.7, "all methods": {"on_each_member's_sign": {"agree": 4, "disagree": 0}, "on_each_pair's_order": {"agree": 6, "disagree": 0}}, "DD-r²SCAN against HSE06": {"on_each_member's_sign": {"agree": 4, "disagree": 0}, "on_each_pair's_order": {"agree": 6, "disagree": 0}, "mean_difference": 4.4, "mean_absolute_difference_as_percent_of_the_mean_size": 44.3, "mean_absolute_difference_in_changes_between_members_as_percent_of_their_mean_size": 16.6}, "r²SCAN against HSE06": {"on_each_member's_sign": {"agree": 4, "disagree": 0}, "on_each_pair's_order": {"agree": 6, "disagree": 0}, "mean_difference": 4.1, "mean_absolute_difference_as_percent_of_the_mean_size": 41.3, "mean_absolute_difference_in_changes_between_members_as_percent_of_their_mean_size": 14.5}}}]}